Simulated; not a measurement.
{"series": "Diffusion of the Si interstitial along interfaces of WSi2 (C11b)", "what_changes": "the liner or cap", "about": "These values are gathered from the members' own records, and the series may have further members that aren't given here. A pair of members is compared in the methods that have both. The methods disagree on it if two put it in opposite orders, each by more than any stated margin, and it's otherwise too close to tell if one is within that margin. Signs are counted likewise. A percentage is null where the mean size is within the margin. Agreement between methods doesn't show that they're right.", "quantities": [{"quantity": "migration barrier in the easiest direction, in eV", "methods_and_checks": ["r²SCAN forms and saddles in the DFT code, from a learned potential's search, with the other methods as single points on those structures, scaled to their own lattices. They're at 0 K, with one defect in a small periodic cell. Each migration barrier counts from the lowest state in its own cell, so an interface that binds the mover can have a higher one than the crystal and still carry more. A migration barrier leaves out the cost of forming the defect. Antisites weren't sought beside a guest, while one of the host's own defects stands for any small group that was found with that atom less or more. Guests weren't tried inside the liner or cap. This sort missed its lab check, of activation energies along wires' interfaces. Differences between liners or caps were off by 0.39 eV, or 128% of their measured size. Real liners and caps are often amorphous, and ours are crystals."], "members": [{"member": "coincidence interface of tetragonal WSi2(110) with N-terminated TiN(111)", "r²SCAN": 1.24, "PBEsol": 1.36, "RPBE": 1.13}, {"member": "coincidence interface of tetragonal WSi2(110) with Si-terminated 3C-SiC(111)", "r²SCAN": 1.03, "PBEsol": 1.02, "RPBE": 0.96}, {"member": "coincidence interface of tetragonal WSi2(110) with Ta-terminated WC-type TaN(0001)", "r²SCAN": 1.15, "PBEsol": 1.03, "RPBE": 0.99}, {"member": "coincidence interface of tetragonal WSi2(110) with Ti-terminated TiN(111)", "r²SCAN": 0.92, "PBEsol": 0.86, "RPBE": 0.9}], "agreement": {"margin": 0.05, "all methods": {"on_each_member's_sign": {"agree": 4, "disagree": 0}, "on_each_pair's_order": {"agree": 5, "disagree": 0, "too_close_to_tell": 1}}, "PBEsol against r²SCAN": {"on_each_member's_sign": {"agree": 4, "disagree": 0}, "on_each_pair's_order": {"agree": 5, "disagree": 0, "too_close_to_tell": 1}, "mean_difference": -0.0175, "mean_absolute_difference_as_percent_of_the_mean_size": 7.1, "mean_absolute_difference_in_changes_between_members_as_percent_of_their_mean_size": 71.3}, "RPBE against r²SCAN": {"on_each_member's_sign": {"agree": 4, "disagree": 0}, "on_each_pair's_order": {"agree": 5, "disagree": 0, "too_close_to_tell": 1}, "mean_difference": -0.09, "mean_absolute_difference_as_percent_of_the_mean_size": 8.3, "mean_absolute_difference_in_changes_between_members_as_percent_of_their_mean_size": 42.6}}}, {"quantity": "segregation energy of the lowest state, in eV (negative where it's bound)", "methods_and_checks": ["r²SCAN forms and saddles in the DFT code, from a learned potential's search, with the other methods as single points on those structures, scaled to their own lattices. They're at 0 K, with one defect in a small periodic cell. Each migration barrier counts from the lowest state in its own cell, so an interface that binds the mover can have a higher one than the crystal and still carry more. A migration barrier leaves out the cost of forming the defect. Antisites weren't sought beside a guest, while one of the host's own defects stands for any small group that was found with that atom less or more. Guests weren't tried inside the liner or cap. This sort missed its lab check, of activation energies along wires' interfaces. Differences between liners or caps were off by 0.39 eV, or 128% of their measured size. Real liners and caps are often amorphous, and ours are crystals. The perfect crystal's energy, from which a segregation energy counts, is corrected to a cell of 432 sites, by a method's own change there, or else by that of r²SCAN (or RPBE, for RPBE+D4). In MoSi2 and WSi2 a defect's energy can converge slowly with the cell's size. So a weak binding's sign may differ at a lower coverage. "], "members": [{"member": "coincidence interface of tetragonal WSi2(110) with N-terminated TiN(111)", "r²SCAN": -5.88, "PBEsol": -6.29, "RPBE": -5.56}, {"member": "coincidence interface of tetragonal WSi2(110) with Si-terminated 3C-SiC(111)", "r²SCAN": -3.55, "PBEsol": -3.44, "RPBE": -3.34}, {"member": "coincidence interface of tetragonal WSi2(110) with Ta-terminated WC-type TaN(0001)", "r²SCAN": -2.77, "PBEsol": -2.81, "RPBE": -2.71}, {"member": "coincidence interface of tetragonal WSi2(110) with Ti-terminated TiN(111)", "r²SCAN": -2.45, "PBEsol": -2.59, "RPBE": -2.48}], "agreement": {"margin": 0.05, "all methods": {"on_each_member's_sign": {"agree": 4, "disagree": 0}, "on_each_pair's_order": {"agree": 6, "disagree": 0}}, "PBEsol against r²SCAN": {"on_each_member's_sign": {"agree": 4, "disagree": 0}, "on_each_pair's_order": {"agree": 6, "disagree": 0}, "mean_difference": -0.12, "mean_absolute_difference_as_percent_of_the_mean_size": 4.8, "mean_absolute_difference_in_changes_between_members_as_percent_of_their_mean_size": 15.0}, "RPBE against r²SCAN": {"on_each_member's_sign": {"agree": 4, "disagree": 0}, "on_each_pair's_order": {"agree": 6, "disagree": 0}, "mean_difference": 0.14, "mean_absolute_difference_as_percent_of_the_mean_size": 4.2, "mean_absolute_difference_in_changes_between_members_as_percent_of_their_mean_size": 10.8}}}, {"quantity": "migration barrier in the easiest direction less the perfect crystal's, in eV", "methods_and_checks": ["r²SCAN forms and saddles in the DFT code, from a learned potential's search, with the other methods as single points on those structures, scaled to their own lattices. They're at 0 K, with one defect in a small periodic cell. Each migration barrier counts from the lowest state in its own cell, so an interface that binds the mover can have a higher one than the crystal and still carry more. A migration barrier leaves out the cost of forming the defect. Antisites weren't sought beside a guest, while one of the host's own defects stands for any small group that was found with that atom less or more. Guests weren't tried inside the liner or cap. This sort missed its lab check, of activation energies along wires' interfaces. Differences between liners or caps were off by 0.39 eV, or 128% of their measured size. Real liners and caps are often amorphous, and ours are crystals."], "members": [{"member": "coincidence interface of tetragonal WSi2(110) with N-terminated TiN(111)", "r²SCAN": 0.8, "PBEsol": 0.93, "RPBE": 0.73}, {"member": "coincidence interface of tetragonal WSi2(110) with Si-terminated 3C-SiC(111)", "r²SCAN": 0.59, "PBEsol": 0.58, "RPBE": 0.55}, {"member": "coincidence interface of tetragonal WSi2(110) with Ta-terminated WC-type TaN(0001)", "r²SCAN": 0.7, "PBEsol": 0.6, "RPBE": 0.58}, {"member": "coincidence interface of tetragonal WSi2(110) with Ti-terminated TiN(111)", "r²SCAN": 0.47, "PBEsol": 0.43, "RPBE": 0.49}], "agreement": {"margin": 0.05, "all methods": {"on_each_member's_sign": {"agree": 4, "disagree": 0}, "on_each_pair's_order": {"agree": 5, "disagree": 0, "too_close_to_tell": 1}}, "PBEsol against r²SCAN": {"on_each_member's_sign": {"agree": 4, "disagree": 0}, "on_each_pair's_order": {"agree": 5, "disagree": 0, "too_close_to_tell": 1}, "mean_difference": -0.005, "mean_absolute_difference_as_percent_of_the_mean_size": 10.9, "mean_absolute_difference_in_changes_between_members_as_percent_of_their_mean_size": 65.5}, "RPBE against r²SCAN": {"on_each_member's_sign": {"agree": 4, "disagree": 0}, "on_each_pair's_order": {"agree": 5, "disagree": 0, "too_close_to_tell": 1}, "mean_difference": -0.0525, "mean_absolute_difference_as_percent_of_the_mean_size": 9.8, "mean_absolute_difference_in_changes_between_members_as_percent_of_their_mean_size": 40.9}}}, {"quantity": "activation energy of that mover's dilute flux in the easiest direction less the perfect crystal's, in eV (with the segregation energy counted)", "methods_and_checks": ["r²SCAN forms and saddles in the DFT code, from a learned potential's search, with the other methods as single points on those structures, scaled to their own lattices. They're at 0 K, with one defect in a small periodic cell. Each migration barrier counts from the lowest state in its own cell, so an interface that binds the mover can have a higher one than the crystal and still carry more. A migration barrier leaves out the cost of forming the defect. Antisites weren't sought beside a guest, while one of the host's own defects stands for any small group that was found with that atom less or more. Guests weren't tried inside the liner or cap. This sort missed its lab check, of activation energies along wires' interfaces. Differences between liners or caps were off by 0.39 eV, or 128% of their measured size. Real liners and caps are often amorphous, and ours are crystals. The perfect crystal's energy, from which a segregation energy counts, is corrected to a cell of 432 sites, by a method's own change there, or else by that of r²SCAN (or RPBE, for RPBE+D4). In MoSi2 and WSi2 a defect's energy can converge slowly with the cell's size. So a weak binding's sign may differ at a lower coverage. "], "members": [{"member": "coincidence interface of tetragonal WSi2(110) with N-terminated TiN(111)", "r²SCAN": -5.09, "PBEsol": -5.36, "RPBE": -4.83}, {"member": "coincidence interface of tetragonal WSi2(110) with Si-terminated 3C-SiC(111)", "r²SCAN": -2.96, "PBEsol": -2.86, "RPBE": -2.79}, {"member": "coincidence interface of tetragonal WSi2(110) with Ta-terminated WC-type TaN(0001)", "r²SCAN": -2.06, "PBEsol": -2.21, "RPBE": -2.13}, {"member": "coincidence interface of tetragonal WSi2(110) with Ti-terminated TiN(111)", "r²SCAN": -1.98, "PBEsol": -2.16, "RPBE": -1.98}], "agreement": {"margin": 0.05, "all methods": {"on_each_member's_sign": {"agree": 4, "disagree": 0}, "on_each_pair's_order": {"agree": 5, "disagree": 0, "too_close_to_tell": 1}}, "PBEsol against r²SCAN": {"on_each_member's_sign": {"agree": 4, "disagree": 0}, "on_each_pair's_order": {"agree": 5, "disagree": 0, "too_close_to_tell": 1}, "mean_difference": -0.125, "mean_absolute_difference_as_percent_of_the_mean_size": 5.8, "mean_absolute_difference_in_changes_between_members_as_percent_of_their_mean_size": 11.1}, "RPBE against r²SCAN": {"on_each_member's_sign": {"agree": 4, "disagree": 0}, "on_each_pair's_order": {"agree": 6, "disagree": 0}, "mean_difference": 0.09, "mean_absolute_difference_as_percent_of_the_mean_size": 4.1, "mean_absolute_difference_in_changes_between_members_as_percent_of_their_mean_size": 11.3}}}]}